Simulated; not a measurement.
{"formula": "RbRa2AtO6", "space_group": "R-3", "property": "effective masses", "method": {"name": "r²SCAN without spin–orbit coupling or phonons, as the bare bands' conductivity masses, averaged over each edge's carriers at 300 K", "program": "The DFT code and BoltzTraP2 26.3.1", "known_error": "In our tests against HSE06 with spin–orbit coupling, r²SCAN's mean masses were 8% off for the electrons of 12 semiconductors and 13% off for the holes of nine, which were mostly too light."}, "notes": ["A carrier's mass is the harmonic mean over directions.", "The distance to the next band is the least at one k-point, among the states within 0.1 eV of the edge.", "Spin–orbit coupling on its heavy atoms can change the masses markedly.", "Coordinates of k are in the reciprocal axes of the conventional cell.", "The remaining notes are on the crystal's structure and ground state.", "Nearly all the compounds of At and Ra from which the hull is built are copies of like elements' compounds, so a missing competing phase is likelier than usual.", "Spin–orbit coupling, left out unless a result names it, is strong in At. In our r²SCAN tests it raised four astatides' formation energies by 0.2 eV per At atom, lowered KAtF₄'s by as much, and narrowed the astatides' gaps by up to 0.9 eV.", "The gap in r²SCAN is typically 20 to 30% too narrow, by our tests."], "structure": {"cell": {"a": 6.572, "c": 15.178}, "sites": [["Rb", "3a", 0, 0, 0], ["Ra", "6c", 0, 0, 0.2548], ["At", "3b", 0, 0, 0.5], ["O", "18f", 0.0554, 0.2708, 0.5764]], "relaxed_in": "r²SCAN", "starting_structure": "a guess, made by putting other elements into another crystal's structure, with its cell estimated from like compounds, by learned potentials and a fit to DFT's volumes"}, "values": {"electron_mass_mₑ": 0.68, "electron_masses_by_direction_mₑ": {"in the ab plane": 0.66, "along c": 0.72}, "electron_density_of_states_mass_mₑ": 0.64, "effective_density_of_conduction_states_at_300_K_per_cm3": 1.3e+19, "conduction_bottom_at": "Γ", "distance_to_the_next_conduction_band_eV": 3.66, "hole_mass_mₑ": 2.9, "hole_masses_by_direction_mₑ": {"in the ab plane": 2.7, "along c": 3.2}, "hole_density_of_states_mass_mₑ": 5.8, "effective_density_of_valence_states_at_300_K_per_cm3": 3.5e+20, "valence_top_at": "zone-boundary point k = (0.5, 0, 0.5)", "distance_to_the_next_valence_band_eV": 0.13}, "ground_state": {"method": "r²SCAN", "program": "dft", "energy_above_hull_meV_per_atom": 0, "magnetic_order": "none"}, "run_times": {"this_property": ["r²SCAN single point with band energies (10 atoms, 4×4×4 k-mesh, bands at 60 k-points): 35 s on 4 vCPUs (Intel Xeon).", "r²SCAN single point with band energies, 4 runs (10 atoms, 4×4×4 k-mesh): from 10 s to 21 s (both of those: bands at 320 k-points) on 16 vCPUs, summing to 63 s.", "BoltzTraP2, band interpolation and Boltzmann transport (10 atoms, 4 bands, 471 irreducible k-points): 6 s on 4 vCPUs (Intel Xeon).", "Together these used 20 vCPU-minutes."]}}